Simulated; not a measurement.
{"series": "Diffusion of Re along grain boundaries of Ir (fcc)", "what_changes": "the boundary", "about": "These values are gathered from the members' own records, and the series may have further members that aren't given here. A pair of members is compared in the methods that have both. The methods disagree on it if two put it in opposite orders, each by more than any stated margin, and it's otherwise too close to tell if one is within that margin. Signs are counted likewise. A percentage is null where the mean size is within the margin. Agreement between methods doesn't show that they're right.", "quantities": [{"quantity": "activation energy in the easiest direction, in eV", "methods_and_checks": ["r²SCAN forms and saddles in the DFT code, from a learned potential's search, with the other methods as single points on those structures, scaled to their own lattices. They're at 0 K, with one defect in a small periodic cell. Each activation energy counts from the lowest state in its own cell, so a boundary that binds the mover can have a higher one than the crystal and still carry more. H, B, C, N and O were made to travel only as interstitials. This sort missed its lab check, of activation energies in metals. Differences between guests in one metal were off by 0.41 eV, or 148% of their measured size. Differences between metals' self-diffusion were off by 0.50 eV, or 54% of their measured size. Most guests' measurements are of the triple product, which includes segregation, and were compared with the route's top over the guest in the perfect crystal. The median of three of our higher-energy boundaries stood for a polycrystal. Each was taken in its easiest direction, though a real polycrystal needs the harder ones too."], "members": [{"member": "Σ11 (113)[1-10] symmetric tilt boundary", "r²SCAN": 3.08, "PBEsol": 3.31, "RPBE": 2.89}, {"member": "Σ9 (221)[1-10] symmetric tilt boundary", "r²SCAN": 3.48, "PBEsol": 3.63, "RPBE": 3.24}, {"member": "Σ5 (210)[001] symmetric tilt boundary", "r²SCAN": 3.22, "PBEsol": 3.38, "RPBE": 3.0}, {"member": "Σ5 (310)[001] symmetric tilt boundary", "r²SCAN": 2.69, "PBEsol": 2.75, "RPBE": 2.45}], "agreement": {"margin": 0.05, "all methods": {"on_each_member's_sign": {"agree": 4, "disagree": 0}, "on_each_pair's_order": {"agree": 6, "disagree": 0}}, "PBEsol against r²SCAN": {"on_each_member's_sign": {"agree": 4, "disagree": 0}, "on_each_pair's_order": {"agree": 6, "disagree": 0}, "mean_difference": 0.15, "mean_absolute_difference_as_percent_of_the_mean_size": 4.8, "mean_absolute_difference_in_changes_between_members_as_percent_of_their_mean_size": 20.7}, "RPBE against r²SCAN": {"on_each_member's_sign": {"agree": 4, "disagree": 0}, "on_each_pair's_order": {"agree": 6, "disagree": 0}, "mean_difference": -0.222, "mean_absolute_difference_as_percent_of_the_mean_size": 7.1, "mean_absolute_difference_in_changes_between_members_as_percent_of_their_mean_size": 6.8}}}, {"quantity": "segregation energy of the lowest state, in eV (negative where it's bound)", "methods_and_checks": ["r²SCAN forms and saddles in the DFT code, from a learned potential's search, with the other methods as single points on those structures, scaled to their own lattices. They're at 0 K, with one defect in a small periodic cell. Each activation energy counts from the lowest state in its own cell, so a boundary that binds the mover can have a higher one than the crystal and still carry more. H, B, C, N and O were made to travel only as interstitials. This sort missed its lab check, of activation energies in metals. Differences between guests in one metal were off by 0.41 eV, or 148% of their measured size. Differences between metals' self-diffusion were off by 0.50 eV, or 54% of their measured size. Most guests' measurements are of the triple product, which includes segregation, and were compared with the route's top over the guest in the perfect crystal. The median of three of our higher-energy boundaries stood for a polycrystal. Each was taken in its easiest direction, though a real polycrystal needs the harder ones too."], "members": [{"member": "Σ11 (113)[1-10] symmetric tilt boundary", "note": "For Re in place of Ir, with one Ir vacancy, in the perfect crystal: the final single point at its highest point in any direction is magnetic, which lowers it by 0.19 eV in r²SCAN and 0.07 eV in RPBE, and it wasn't relaxed in that state.", "r²SCAN": -0.05, "PBEsol": -0.05, "RPBE": -0.05}, {"member": "Σ9 (221)[1-10] symmetric tilt boundary", "note": "For Re in place of Ir, with one Ir vacancy, in the perfect crystal: the final single point at its highest point in any direction is magnetic, which lowers it by 0.19 eV in r²SCAN and 0.07 eV in RPBE, and it wasn't relaxed in that state.", "r²SCAN": -0.14, "PBEsol": -0.14, "RPBE": -0.13}, {"member": "Σ5 (210)[001] symmetric tilt boundary", "note": "For Re in place of Ir, with one Ir vacancy, in the perfect crystal: the final single point at its highest point in any direction is magnetic, which lowers it by 0.19 eV in r²SCAN and 0.07 eV in RPBE, and it wasn't relaxed in that state.", "r²SCAN": -0.07, "PBEsol": -0.07, "RPBE": -0.06}, {"member": "Σ5 (310)[001] symmetric tilt boundary", "note": "For Re in place of Ir, with one Ir vacancy, in the perfect crystal: the final single point at its highest point in any direction is magnetic, which lowers it by 0.19 eV in r²SCAN and 0.07 eV in RPBE, and it wasn't relaxed in that state.", "r²SCAN": -0.26, "PBEsol": -0.25, "RPBE": -0.24}], "agreement": {"margin": 0.05, "all methods": {"on_each_member's_sign": {"agree": 3, "disagree": 0, "too_close_to_tell": 1}, "on_each_pair's_order": {"agree": 5, "disagree": 0, "too_close_to_tell": 1}}, "PBEsol against r²SCAN": {"on_each_member's_sign": {"agree": 3, "disagree": 0, "too_close_to_tell": 1}, "on_each_pair's_order": {"agree": 5, "disagree": 0, "too_close_to_tell": 1}, "mean_difference": 0.0025, "mean_absolute_difference_as_percent_of_the_mean_size": 1.9, "mean_absolute_difference_in_changes_between_members_as_percent_of_their_mean_size": 4.3}, "RPBE against r²SCAN": {"on_each_member's_sign": {"agree": 3, "disagree": 0, "too_close_to_tell": 1}, "on_each_pair's_order": {"agree": 5, "disagree": 0, "too_close_to_tell": 1}, "mean_difference": 0.01, "mean_absolute_difference_as_percent_of_the_mean_size": 7.7, "mean_absolute_difference_in_changes_between_members_as_percent_of_their_mean_size": 8.6}}}, {"quantity": "activation energy in the easiest direction less the perfect crystal's, in eV", "methods_and_checks": ["r²SCAN forms and saddles in the DFT code, from a learned potential's search, with the other methods as single points on those structures, scaled to their own lattices. They're at 0 K, with one defect in a small periodic cell. Each activation energy counts from the lowest state in its own cell, so a boundary that binds the mover can have a higher one than the crystal and still carry more. H, B, C, N and O were made to travel only as interstitials. This sort missed its lab check, of activation energies in metals. Differences between guests in one metal were off by 0.41 eV, or 148% of their measured size. Differences between metals' self-diffusion were off by 0.50 eV, or 54% of their measured size. Most guests' measurements are of the triple product, which includes segregation, and were compared with the route's top over the guest in the perfect crystal. The median of three of our higher-energy boundaries stood for a polycrystal. Each was taken in its easiest direction, though a real polycrystal needs the harder ones too."], "members": [{"member": "Σ11 (113)[1-10] symmetric tilt boundary", "note": "For Re in place of Ir, with one Ir vacancy, in the perfect crystal: the final single point at its highest point in any direction is magnetic, which lowers it by 0.19 eV in r²SCAN and 0.07 eV in RPBE, and it wasn't relaxed in that state.", "r²SCAN": -1.91, "PBEsol": -2.14, "RPBE": -1.89}, {"member": "Σ9 (221)[1-10] symmetric tilt boundary", "note": "For Re in place of Ir, with one Ir vacancy, in the perfect crystal: the final single point at its highest point in any direction is magnetic, which lowers it by 0.19 eV in r²SCAN and 0.07 eV in RPBE, and it wasn't relaxed in that state.", "r²SCAN": -1.51, "PBEsol": -1.82, "RPBE": -1.54}, {"member": "Σ5 (210)[001] symmetric tilt boundary", "note": "For Re in place of Ir, with one Ir vacancy, in the perfect crystal: the final single point at its highest point in any direction is magnetic, which lowers it by 0.19 eV in r²SCAN and 0.07 eV in RPBE, and it wasn't relaxed in that state.", "r²SCAN": -1.77, "PBEsol": -2.07, "RPBE": -1.78}, {"member": "Σ5 (310)[001] symmetric tilt boundary", "note": "For Re in place of Ir, with one Ir vacancy, in the perfect crystal: the final single point at its highest point in any direction is magnetic, which lowers it by 0.19 eV in r²SCAN and 0.07 eV in RPBE, and it wasn't relaxed in that state.", "r²SCAN": -2.3, "PBEsol": -2.71, "RPBE": -2.33}], "agreement": {"margin": 0.05, "all methods": {"on_each_member's_sign": {"agree": 4, "disagree": 0}, "on_each_pair's_order": {"agree": 6, "disagree": 0}}, "PBEsol against r²SCAN": {"on_each_member's_sign": {"agree": 4, "disagree": 0}, "on_each_pair's_order": {"agree": 6, "disagree": 0}, "mean_difference": -0.313, "mean_absolute_difference_as_percent_of_the_mean_size": 16.7, "mean_absolute_difference_in_changes_between_members_as_percent_of_their_mean_size": 21.9}, "RPBE against r²SCAN": {"on_each_member's_sign": {"agree": 4, "disagree": 0}, "on_each_pair's_order": {"agree": 6, "disagree": 0}, "mean_difference": -0.0125, "mean_absolute_difference_as_percent_of_the_mean_size": 1.2, "mean_absolute_difference_in_changes_between_members_as_percent_of_their_mean_size": 6.8}}}, {"quantity": "activation energy of that mover's dilute flux in the easiest direction less the perfect crystal's, in eV (with the segregation energy counted)", "methods_and_checks": ["r²SCAN forms and saddles in the DFT code, from a learned potential's search, with the other methods as single points on those structures, scaled to their own lattices. They're at 0 K, with one defect in a small periodic cell. Each activation energy counts from the lowest state in its own cell, so a boundary that binds the mover can have a higher one than the crystal and still carry more. H, B, C, N and O were made to travel only as interstitials. This sort missed its lab check, of activation energies in metals. Differences between guests in one metal were off by 0.41 eV, or 148% of their measured size. Differences between metals' self-diffusion were off by 0.50 eV, or 54% of their measured size. Most guests' measurements are of the triple product, which includes segregation, and were compared with the route's top over the guest in the perfect crystal. The median of three of our higher-energy boundaries stood for a polycrystal. Each was taken in its easiest direction, though a real polycrystal needs the harder ones too."], "members": [{"member": "Σ11 (113)[1-10] symmetric tilt boundary", "note": "For Re in place of Ir, with one Ir vacancy, in the perfect crystal: the final single point at its highest point in any direction is magnetic, which lowers it by 0.19 eV in r²SCAN and 0.07 eV in RPBE, and it wasn't relaxed in that state.", "r²SCAN": -1.96, "PBEsol": -2.19, "RPBE": -1.93}, {"member": "Σ9 (221)[1-10] symmetric tilt boundary", "note": "For Re in place of Ir, with one Ir vacancy, in the perfect crystal: the final single point at its highest point in any direction is magnetic, which lowers it by 0.19 eV in r²SCAN and 0.07 eV in RPBE, and it wasn't relaxed in that state.", "r²SCAN": -1.64, "PBEsol": -1.96, "RPBE": -1.67}, {"member": "Σ5 (210)[001] symmetric tilt boundary", "note": "For Re in place of Ir, with one Ir vacancy, in the perfect crystal: the final single point at its highest point in any direction is magnetic, which lowers it by 0.19 eV in r²SCAN and 0.07 eV in RPBE, and it wasn't relaxed in that state.", "r²SCAN": -1.83, "PBEsol": -2.15, "RPBE": -1.84}, {"member": "Σ5 (310)[001] symmetric tilt boundary", "note": "For Re in place of Ir, with one Ir vacancy, in the perfect crystal: the final single point at its highest point in any direction is magnetic, which lowers it by 0.19 eV in r²SCAN and 0.07 eV in RPBE, and it wasn't relaxed in that state.", "r²SCAN": -2.56, "PBEsol": -2.96, "RPBE": -2.56}], "agreement": {"margin": 0.05, "all methods": {"on_each_member's_sign": {"agree": 4, "disagree": 0}, "on_each_pair's_order": {"agree": 5, "disagree": 0, "too_close_to_tell": 1}}, "PBEsol against r²SCAN": {"on_each_member's_sign": {"agree": 4, "disagree": 0}, "on_each_pair's_order": {"agree": 5, "disagree": 0, "too_close_to_tell": 1}, "mean_difference": -0.317, "mean_absolute_difference_as_percent_of_the_mean_size": 15.9, "mean_absolute_difference_in_changes_between_members_as_percent_of_their_mean_size": 17.6}, "RPBE against r²SCAN": {"on_each_member's_sign": {"agree": 4, "disagree": 0}, "on_each_pair's_order": {"agree": 6, "disagree": 0}, "mean_difference": -0.0025, "mean_absolute_difference_as_percent_of_the_mean_size": 0.9, "mean_absolute_difference_in_changes_between_members_as_percent_of_their_mean_size": 6.6}}}]}